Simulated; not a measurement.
{"material": "amorphous Ge₂₈Si₉Se₆₃", "family": "chalcogenide glasses", "design": {"Ge": 28, "As": 0, "Sb": 0, "Si": 9, "Ga": 0, "chalcogens": {"Se": 100}}, "nominal_atomic_percent": {"Ge": 28, "Si": 9, "Se": 63.0}, "method": "One small cell of this glass, which a learned potential quenched from the melt. r²SCAN-D3 in the DFT code relaxed the atoms without spin, in a cell whose volume the potential had set, and HSE06 was run on the result. A gap lies between a cell's highest filled and lowest empty levels at Γ. The gap without tail states leaves about four orbitals per hundred atoms out of each band. The formation energy is from the elements' crystals, with no correction. The quench is many orders of magnitude faster than any real melt's, and the glass has no hydrogen or pores, so a deposited film may be denser or lighter. This composition may crystallise or unmix when it is really melted. In tests r²SCAN-D3 lowered the potential's resting cells by 20 to 75 meV/atom, so the potential's structures are approximate.", "check_against_measurements": "None of these values has been checked against measurements.", "atoms_in_the_cell": {"Ge": 22, "Se": 49, "Si": 7}, "shows_crystalline_order": false, "formation_energy_ev_per_atom": -0.254, "r2scan_gap_ev": 1.269, "r2scan_gap_without_tail_states_ev": 1.85, "hse06_gap_ev": 1.789, "hse06_gap_without_tail_states_ev": 2.397, "relaxation": {"converged": true, "steps": 8, "energy_change_ev": -0.889, "largest_force_left_ev_per_angstrom": 0.034}, "structure_from_the_learned_potential": {"cubic_cell_side_angstrom": 13.379, "positions_angstrom": {"Ge": [[1.348, 4.224, 10.877], [2.938, 2.137, 13.21], [8.626, 9.87, 10.69], [7.849, 2.246, 1.022], [11.659, 6.388, 5.834], [7.38, 7.337, 4.729], [10.422, 10.551, 5.587], [12.489, 5.173, 8.777], [1.273, 10.675, 0.464], [9.886, 4.351, 13.129], [9.75, 10.056, 3.005], [2.578, 12.473, 10.813], [9.09, 6.175, 10.122], [5.361, 10.855, 9.234], [8.379, 12.459, 8.169], [10.574, 6.431, 2.629], [3.661, 4.534, 8.073], [1.525, 1.88, 3.89], [11.515, 2.951, 3.991], [5.719, 3.579, 11.028], [11.29, 10.116, 0.958], [10.75, 0.775, 6.114]], "Se": [[0.651, 6.422, 6.879], [5.122, 7.534, 0.646], [8.924, 1.304, 7.51], [0.687, 12.33, 12.243], [4.299, 3.905, 0.686], [12.327, 7.522, 3.734], [8.631, 7.879, 2.416], [7.434, 10.239, 12.727], [6.628, 1.946, 3.081], [1.03, 10.037, 5.828], [3.4, 10.702, 1.496], [10.251, 2.24, 0.767], [3.417, 3.413, 4.303], [9.731, 4.578, 3.898], [11.139, 8.606, 7.174], [4.883, 6.624, 7.524], [3.071, 0.762, 1.832], [6.986, 9.116, 9.149], [3.604, 5.036, 10.619], [11.866, 12.189, 6.696], [1.807, 12.806, 8.54], [10.366, 0.851, 3.785], [0.59, 3.149, 8.938], [12.29, 2.603, 6.218], [9.886, 11.697, 9.843], [0.093, 6.209, 10.798], [6.287, 13.015, 9.194], [0.761, 2.915, 12.766], [4.225, 10.299, 7.222], [6.019, 5.494, 3.747], [0.962, 9.276, 9.271], [0.003, 3.413, 2.647], [5.943, 3.317, 8.463], [3.868, 1.096, 11.277], [13.157, 10.996, 2.246], [8.143, 11.047, 6.267], [6.734, 6.088, 10.789], [5.685, 9.019, 4.152], [7.145, 0.479, 12.955], [3.971, 10.574, 11.131], [7.612, 4.558, 0.403], [1.347, 8.418, 13.061], [11.446, 5.981, 0.478], [10.115, 4.112, 10.748], [7.981, 11.654, 2.589], [10.61, 12.29, 0.002], [10.221, 8.09, 10.956], [2.63, 7.23, 3.049], [8.643, 5.938, 7.77]], "Si": [[6.547, 5.537, 8.538], [0.065, 8.603, 7.295], [4.916, 7.274, 2.934], [2.052, 10.662, 7.794], [3.093, 8.455, 1.165], [8.385, 12.059, 0.373], [4.464, 2.523, 2.499]]}}, "structure_relaxed_by_dft": {"cubic_cell_side_angstrom": 13.379, "positions_angstrom": {"Ge": [[1.225, 4.222, 10.865], [2.764, 2.099, 13.24], [8.618, 9.821, 10.596], [7.756, 2.046, 0.952], [11.682, 6.438, 5.737], [7.455, 7.419, 4.937], [10.429, 10.612, 5.491], [12.449, 5.207, 8.745], [1.464, 10.737, 0.682], [9.737, 4.252, 13.186], [9.889, 10.162, 2.906], [2.583, 12.5, 10.827], [8.953, 6.048, 10.139], [5.39, 10.889, 9.206], [8.485, 12.458, 8.181], [10.565, 6.457, 2.597], [3.567, 4.521, 8.078], [1.379, 1.781, 3.935], [11.464, 3.016, 3.915], [5.673, 3.624, 10.955], [11.483, 10.122, 0.93], [10.755, 0.828, 6.06]], "Se": [[0.648, 6.504, 6.807], [5.217, 7.487, 0.787], [9.151, 1.293, 7.718], [0.834, 12.344, 12.388], [4.231, 3.775, 0.708], [12.414, 7.457, 3.605], [8.715, 7.997, 2.651], [7.547, 10.092, 12.687], [6.579, 1.788, 3.065], [1.19, 10.144, 5.811], [3.608, 10.68, 1.641], [10.162, 2.093, 0.677], [3.475, 3.134, 4.437], [9.656, 4.565, 3.708], [11.207, 8.737, 7.043], [4.738, 6.661, 7.438], [2.875, 0.742, 1.839], [6.952, 9.131, 9.073], [3.495, 5.061, 10.694], [11.969, 12.222, 6.407], [1.863, 12.896, 8.585], [10.25, 0.962, 3.748], [0.507, 3.181, 8.913], [12.122, 2.76, 6.199], [9.996, 11.565, 9.776], [13.364, 6.186, 10.834], [6.402, 13.012, 9.172], [0.661, 3.043, 12.848], [4.264, 10.374, 7.205], [6.227, 5.529, 3.861], [1.064, 9.272, 9.227], [0.046, 3.561, 2.796], [5.91, 3.385, 8.332], [3.793, 1.147, 11.314], [13.234, 11.207, 2.29], [8.221, 11.195, 6.19], [6.582, 6.094, 10.713], [5.729, 9.027, 4.271], [7.051, 0.254, 12.933], [4.011, 10.644, 11.11], [7.412, 4.336, 0.297], [1.468, 8.5, 13.219], [11.206, 6.004, 0.373], [9.959, 4.027, 10.799], [7.935, 11.562, 2.537], [10.618, 12.274, 0.025], [10.132, 7.959, 10.854], [2.711, 7.193, 3.164], [8.609, 5.984, 7.784]], "Si": [[6.434, 5.614, 8.389], [0.169, 8.688, 7.222], [5.007, 7.237, 3.098], [2.127, 10.74, 7.827], [3.216, 8.425, 1.305], [8.427, 11.949, 0.341], [4.431, 2.395, 2.557]]}}, "run_times": ["a learned potential's quench at 0.5 K/ps in LAMMPS, 4 melts to a run, 4 runs (400 atoms): 4,365 to 4,528 s each on 4 vCPUs (Intel Xeon).", "a learned potential's quench of 6 small cells in LAMMPS (79 atoms): 217 s on 4 vCPUs (AMD EPYC).", "r²SCAN-D3 relaxation, 6 runs (78 to 79 atoms): 94 to 580 s each on 16 vCPUs (AMD EPYC, Intel Xeon).", "r²SCAN-D3 single point, 6 runs (78 to 79 atoms): 9 to 46 s each on 16 vCPUs (AMD EPYC, Intel Xeon).", "HSE06 single point, 6 runs (78 to 79 atoms): 21 to 66 s each on 16 vCPUs (AMD EPYC, Intel Xeon)."]}